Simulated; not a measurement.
{"property": "local vibrational modes of a defect", "host": "rhombohedral LaAlO₃", "formula": "LaAlO3", "defect": "N on a site of O paired with an interstitial H", "symbol": "N_O–H_i", "charge": "0", "space_group_of_the_host": "R-3c", "series": ["Local modes of an interstitial H paired with another defect, in rhombohedral LaAlO₃", "Local modes of N_O–H_i in rhombohedral LaAlO₃, by charge", "Local modes of N_O–H_i(0) across hosts"], "method": "Every value is calculated by DFT, and not measured, in the plane-wave PAW program VASP 6.6.1, and is in the meta-GGA r²SCAN unless it's under another method's name. The cell has 80 sites, on the lattice of r²SCAN in our DFT code, with one mean-value k-point, a cutoff of 500 eV and the PAW files Al, H_GW, La_GW, N_GW_new and O_GW_new. Each run began with a rough one in PBEsol. The form and spin that it starts from were the lowest at this charge in HSE06, in a search of many sites, shapes and spins in our DFT code, on an earlier build, in which this charge is stable for some Fermi levels. That leaves out states whose carrier spreads into the host's bands. Such a search misses a lower form in about 4% of cases. r²SCAN relaxed that start, and moved each light atom (H#2 and N#1) by ±0.02 Å along three axes. The other force constants began as the perfect supercell's in r²SCAN, with guessed springs for new bonds. Those that a local mode needs were then calculated, by further moves along it, until at least 95% of it lay along calculated moves. That analysis is by our own code. To compare methods, the screened hybrid HSE06 and the GGAs PBEsol and RPBE were each set to relax the defect in that cell, and to move it there along the highest of those modes, up to three (only the highest of a degenerate set), allowing for a small change in their shape. All keep that one lattice. Each method's own would change its values. A stretch's anharmonic levels solve Schrödinger's equation on r²SCAN's curve along that mode alone. That leaves out its coupling to bends, rotation and the neighbours' own motion, which matters most for H between two atoms or in a strong hydrogen bond. There is no dispersion term, spin–orbit coupling, temperature or zero-point expansion of the lattice.", "lab_check": "For modes of H, r²SCAN passed a check against 43 measured lines, mostly stretches, in Si, Ge, III–V and II–VI compounds and oxides. Taking the anharmonic fundamental where one is given, it was 3.3% off on average and 12% at worst, and its changes between defects in one host were 15% off, with the right sign in all 61 that were over 3%. Ten of those stretches have only a harmonic value, which was 5% too high on average. With the same anharmonic shifts, HSE06 was about 4% off (mostly too high), PBEsol 6% (mostly too low) and RPBE 3%. For modes of heavier atoms, r²SCAN passed a check against 45 measured lines in semiconductors, with none in an oxide. It found no mode for one. Its harmonic values of the rest were 2.0% off on average and 9% at worst, and its changes between defects in one host were 8% off, with the right sign in 269 of the 270 that were over 3%. HSE06 was about 2% off, and PBEsol and RPBE 3 to 4% too low. Over both H and heavier atoms, 45 isotope shifts were 4.6% off. Most of the measured lines were read in abstracts, reviews and tables, and no mode in a gap of the host's bands was among them.", "known_error": "In 95 defects in oxides, nitrides and other crystals with wide gaps, a cell of about twice this size changed local modes by 0.5% on average and 2.6% at most, but for one that relaxed otherwise. A 2×2×2 k-mesh changed those of about 120 defects by 0.2% on average and 3% at most. Harder PAW files at 950 eV changed 115 defects' modes by 0.5% on average and 7% at most. Moving every atom changed three defects' by at most 0.2%. A mode near a band's edge can count as local in one cell and not in another, and one can be missed if it's weakly localised, above all in a gap, or if it lies mostly on a displaced neighbour. Under 1,000 cm⁻¹ HSE06's values, which come from its forces, are now and then rough. ", "definitions": "A local mode here lies outside the perfect crystal's phonon bands (over 1% above their top, or in a gap and 2.5% clear of them), and has at least 30% of its kinetic energy on the light atoms and their neighbours. The defect's other atoms may have modes of their own, which are given apart, and only where they were calculated and lie over 2% above the bands. The point group is that of the atoms within about 3 Å of the defect, to 0.05 Å. Modes that it makes degenerate are given as one, at their mean, since the cell's shape and its k-points can split them, and can lower the point group too. Wavenumbers are harmonic unless they're called anharmonic, and are for each element's commonest isotope. Whether a mode shows in infrared absorption or Raman scattering isn't calculated. A light atom's force constants and own wavenumbers are with every other atom held, along its three principal axes, and aren't lines of a spectrum. Its quartiles are those of the wavenumbers among which its kinetic energy along that axis is shared once all atoms move. Inside the host's bands these are rough, since they rest mostly on the perfect crystal's force constants, and are no sharp lines. A small v is a vacancy.", "structure_in_r²SCAN": {"shape": "One N lies on a 6-fold site of O, with 1 H at 1.00 Å, 2 Al at 1.96 Å and 2 La at 2.50 to 2.55 Å. One H lies between the sites, with 1 N at 1.00 Å, 2 O at 2.02 to 2.08 Å, 2 Al at 2.09 to 2.13 Å and 2 La at 2.31 to 2.32 Å. Those two atoms are 1.00 Å apart.", "point_group": "C1", "atoms_Å": {"N#1": "0.000 0.000 0.000", "H#2": "-0.014 0.785 0.627", "Al#3": "-1.408 0.939 -0.980", "Al#4": "1.349 -0.660 1.262", "La#5": "-1.446 0.937 2.428", "La#6": "1.372 2.573 0.129", "La#7": "1.325 -0.598 -2.028", "La#8": "-1.381 -2.142 0.174", "O#9": "1.279 1.061 2.155"}, "largest_force_left_eV/Å": 0.004}, "electrons_in_r²SCAN": {"net_spin_μB": 0, "least_gap_within_one_spin_at_the_k_point_eV": 4.32, "energies_of_other_net_spins_above_it_unrelaxed_eV": {"2 μB": 4.45}}, "top_of_the_host's_phonon_bands_in_r²SCAN": "767 cm⁻¹, from the force constants of a perfect cell of 160 sites. Those lack the long-range field of the longest longitudinal optical waves, which may lie higher, or in a gap. Without that field a gap among the optical bands can also close, and a mode in it then isn't listed.", "local_modes": [{"r²SCAN_wavenumber_cm⁻¹": 3575, "degeneracy": 1, "lies": "366% above the host's phonon bands", "motion": "It mainly stretches N#1–H#2.", "shares_of_its_kinetic_energy": {"H#2": 0.94, "N#1": 0.06}, "moves_for_a_longest_of_1": {"N#1": "0.00 -0.05 -0.04", "H#2": "-0.02 0.78 0.62"}, "changes_of_bonds_with_those_moves": {"N#1–H#2": 1.07, "H#2–La#5": -0.55, "H#2–La#6": -0.46}, "direction_of_H#2's_move": "51° from the c axis", "isotopes_in_r²SCAN": [{"change": "D in place of H at H#2", "wavenumber_cm⁻¹": 2605, "shift_cm⁻¹": -969.4, "ratio_of_H's_to_D's": 1.372}, {"change": "¹⁵N in place of ¹⁴N at N#1", "wavenumber_cm⁻¹": 3567, "shift_cm⁻¹": -7.2}], "anharmonic_in_r²SCAN": {"fundamental_cm⁻¹": 3429, "change_from_the_harmonic_%": -4.1, "first_overtone_cm⁻¹": 6708, "fundamental_with_D_cm⁻¹": 2528, "ratio_of_H's_to_D's": 1.356, "change_in_N#1–H#2_in_Å_and_energy_in_eV": ["-0.255 2.686", "-0.127 0.480", "0.000 0.000", "0.127 0.276", "0.255 0.862", "0.382 1.537"]}, "by_method_cm⁻¹": {"r²SCAN": 3575, "HSE06": 3599, "PBEsol": 3384, "RPBE": 3457}, "methods'_range_as_%_of_their_mean": 6.1}, {"r²SCAN_wavenumber_cm⁻¹": 1022, "degeneracy": 1, "lies": "33% above the host's phonon bands", "motion": "H#2 moves across its bond to N#1: a bend, or wag.", "shares_of_its_kinetic_energy": {"H#2": 0.98}, "moves_for_a_longest_of_1": {"H#2": "-0.70 -0.46 0.55"}, "changes_of_bonds_with_those_moves": {"H#2–La#5": -0.84, "H#2–La#6": 0.89}, "direction_of_H#2's_move": "56° from the c axis", "isotopes_in_r²SCAN": [{"change": "D in place of H at H#2", "no_value": "It then mixes with other modes, or no longer counts as local."}], "by_method_cm⁻¹": {"r²SCAN": 1022, "HSE06": 1036, "PBEsol": 1019, "RPBE": 1008}, "methods'_range_as_%_of_their_mean": 2.7}], "light_atoms_in_r²SCAN": [{"atom": "H#2", "neighbours_Å": {"N#1": 1.005, "La#5": 2.307, "La#6": 2.317}, "nearest_N_O_or_F_that_it_faces": "O#9, at 2.02 Å from it and 2.72 Å from N#1, with an angle of 125° at the H", "principal_axes": [{"axis": "0.02 -0.78 -0.62", "force_constant_eV/Å²": 44.5, "own_wavenumber_cm⁻¹": 3466, "quartiles_cm⁻¹": [3570, 3570, 3570]}, {"axis": "-0.70 -0.46 0.55", "force_constant_eV/Å²": 3.8, "own_wavenumber_cm⁻¹": 1013, "quartiles_cm⁻¹": [1020, 1020, 1020]}, {"axis": "0.72 -0.42 0.56", "force_constant_eV/Å²": 1.56, "own_wavenumber_cm⁻¹": 650, "quartiles_cm⁻¹": [490, 730, 770]}], "harmonic_zero_point_energy_saved_by_D_meV": 90}, {"atom": "N#1", "neighbours_Å": {"H#2": 1.005, "Al#3": 1.956, "Al#4": 1.962, "La#7": 2.495, "La#8": 2.555}, "principal_axes": [{"axis": "-0.02 0.77 0.64", "force_constant_eV/Å²": 50.3, "own_wavenumber_cm⁻¹": 989, "quartiles_cm⁻¹": [380, 460, 580]}, {"axis": "-0.71 0.44 -0.55", "force_constant_eV/Å²": 20.9, "own_wavenumber_cm⁻¹": 637, "quartiles_cm⁻¹": [570, 640, 760]}, {"axis": "0.71 0.46 -0.54", "force_constant_eV/Å²": 9.81, "own_wavenumber_cm⁻¹": 436, "quartiles_cm⁻¹": [340, 430, 490]}]}], "bonds_by_method_Å": {"H#2···O#9": {"r²SCAN": 2.02, "HSE06": 2.015, "PBEsol": 1.998, "RPBE": 2.01}, "N#1–H#2": {"r²SCAN": 1.005, "HSE06": 1.005, "PBEsol": 1.024, "RPBE": 1.015}}, "host_crystal": {"primitive_cell_Å": ["-2.6844 1.5498 4.3704", "-2.6844 -1.5498 -4.3704", "0.0000 -3.0997 4.3704"], "supercell_matrices": {"80 sites": [[0, 0, 2], [2, 0, 0], [0, 2, 0]]}}, "run_times": ["r²SCAN relaxation, force constants and local modes, in VASP, in the small cell (81 atoms): 16,290 s on 16 vCPUs (AMD EPYC).", "HSE06 relaxation and displacements, in VASP, in the small cell (81 atoms): 3,400 s on 32 vCPUs (Intel Xeon).", "PBEsol relaxation and displacements, in VASP, in the small cell (81 atoms): 2,151 s on 16 vCPUs (AMD EPYC).", "RPBE relaxation and displacements, in VASP, in the small cell (81 atoms): 675 s on 16 vCPUs (Intel Xeon).", "r²SCAN single point at another spin, in VASP, in the small cell (81 atoms): 364 s on 16 vCPUs (AMD EPYC)."]}